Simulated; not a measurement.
{"property": "how strain changes a point defect's energies", "host": "α-Al2O3", "formula": "Al2O3", "defect": "Ga on a site of Al paired with an interstitial O", "symbol": "Ga_Al–O_i", "method": "Plane-wave PAW DFT, in a supercell of 190 sites with one k-point away from Γ, Gaussian smearing of 0.01 eV and no symmetry, at 0 K and without vibrations, dispersion or spin–orbit coupling. Each charge starts from its own lowest site, structure and spin, which a search of many sites, rebonded shapes and random moves had found in r²SCAN and HSE06, without strain and with an older build. HSE06 relaxed the atoms to 0.005 eV/Å without strain, and to 0.01 at each strain of the series. DD-r²SCAN and r²SCAN each moved the atoms again, without strain. Each method has its own lattice and elastic constants, and its cutoff's middle is 510 eV in HSE06, 570 eV in DD-r²SCAN and 570 eV in r²SCAN. DD-r²SCAN is a dielectric-dependent global hybrid on r²SCAN, whose 32.2% of exact exchange is the inverse of r²SCAN's optical permittivity. G₀W₀ gives only the slope of the host's gap, on r²SCAN's orbitals and lattice and among 4×4×4 k-points. Each relaxed cell was searched for lower electronic states, with an open shell's net spin held. A strained one starts from the unstrained structure and magnetic order, so another form may come lower under strain. Dipoles come from the stress less the perfect supercell's, averaged over the defect's own symmetry. Charged formation energies have Kumagai and Oba's correction, with r²SCAN's static permittivity and its slope in the strain. Their dipoles take the band edge's own slope, in place of the program's estimated offset.", "known_error": "Against measurements, and as a share of their mean size, HSE06 missed the volumes of 12 dopants in Si, Ge, GaAs and diamond by 20% on average, the pressure shifts of 16 levels in Si, Ge, GaAs and InP by 19%, and the traceless dipoles of 6 defects in Si and diamond by 26%, with every clear sign right. Most of those levels' shifts are largely the band's own. No other host was checked, and so no oxide or nitride.", "definitions": "Strain and stress are positive in tension. The conventional cell's a lies along x and its b in the plane of x and y, and tensors are listed as xx, yy, zz, yz, xz and xy. The elastic dipole is minus the formation energy's slope in the strain, with the atoms' chemical potentials fixed. The relaxation volume is that energy's slope in the pressure, where 1 Å³ is 6.24 meV/GPa. It's the crystal's change of volume at a fixed number of sites. An atom's listed neighbours are only its nearest, and may leave out bonds that are over about a tenth longer. A charged defect's values depend on where its electrons go, and have the Fermi level tied to the valence band's top unless they name the conduction band. Where a strain splits either edge, dipoles and slopes take its mean, while the series takes the highest valence state and the lowest conduction one. Under biaxial strain the crystal is a film on the named plane with a free face, and under uniaxial stress a bar along the named direction with free sides, both by linear elasticity. Slopes are for the printed orientation under each equivalent plane or direction. The series takes at each sign the one that lowers the energy most, as if the defect could turn. Each charge is oriented and turned by itself, so the difference of two charges' printed slopes needn't be a level's. The values hold only for the printed form and its copies under the host's symmetry. Any form on an unlike site or along an unlike bond wasn't strained, though it can lie close in energy and have slopes of the other sign.", "notes": ["By the search it can also take the charge -4 and +2, at which it wasn't strained.", "All the methods share a supercell and k-point that needn't have the host's symmetry. Where an unpaired electron has nearly equal orbitals to choose from, that can pick one or turn the dipole."], "host_crystal": {"space_group": "R-3c", "a_b_c_Å": {"HSE06": [4.753, 4.753, 12.98], "DD-r²SCAN": [4.719, 4.719, 12.89], "r²SCAN": [4.759, 4.759, 12.996]}, "volume_per_atom_Å3": {"HSE06": 8.46, "DD-r²SCAN": 8.29, "r²SCAN": 8.5}, "bulk_modulus_GPa": {"HSE06": 258, "DD-r²SCAN": 277, "r²SCAN": 255}, "elastic_constants_in_HSE06_GPa": {"C11": 500, "C12": 166, "C13": 121, "C14": 21, "C24": -21, "C33": 503, "C44": 150, "C56": 21, "C66": 167}, "band_gap_eV": {"HSE06": 8.17, "DD-r²SCAN": 10.51, "r²SCAN": 7.15}, "gap_under_pressure_meV_per_GPa": {"HSE06": 51.3, "DD-r²SCAN": 50.2, "r²SCAN": 49.6, "G₀W₀": 56.8}, "dipole_to_add_per_unit_charge_for_the_conduction_band_in_HSE06_eV": [17.6, 17.6, 5.3, 0.0, 0.0, 0.0]}, "states": [{"charge": 1, "net_spin_μB": 1, "structure_in_HSE06": {"point_group_within_0.04_Å": "1", "in_words": "One Ga has 3 O at 1.81 to 1.90 Å and 2 O at 2.06 Å, and lies 0.22 Å from a site of Al, which in the perfect crystal has 6 neighbours at a mean 1.91 Å. One O lies between the sites, with 1 O at 1.31 Å and 1 Al at 1.77 Å. The host's other largest moves are O by 0.45 Å and Al by 0.37 Å. The largest moments, in μB, are 0.49 on O and 0.28 on O.", "nearest_atoms_Å": ["O -1.04 0.37 -0.58", "Ga 1.04 -0.37 0.58", "O -0.55 -0.75 -1.05", "Al -1.59 1.33 -1.96", "O 2.70 -0.44 1.28", "O -0.04 -1.75 1.27", "O 0.18 1.18 1.27", "O 1.68 -1.60 -0.94", "O 1.57 0.91 -0.95"]}, "Bader_charges_and_volumes_in_HSE06": "Ga +2.03 e and 6.9 Å³; O -0.42 e and 8.0 Å³; the perfect host's Al +2.59 e and 3.1 Å³; the perfect host's O -1.72 e and 12.0 Å³", "elastic_dipole_eV": {"HSE06": [15.5, 21.5, 23.3, -5.9, 1.4, -2.7], "DD-r²SCAN": [16.2, 22.4, 23.9, -6.4, 1.5, -3.1], "r²SCAN": [14.9, 21.4, 23.5, -6.1, 1.3, -2.7]}, "relaxation_volume_Å3": {"HSE06": 12.6, "DD-r²SCAN": 12.1, "r²SCAN": 12.6}, "relaxation_volume_with_the_Fermi_level_at_the_conduction_band_Å3": {"HSE06": 20.8, "DD-r²SCAN": 20.2, "r²SCAN": 20.5}, "slopes_of_the_formation_energy": {"meV_per_%_of_biaxial_strain": {"(0 0 1)": {"HSE06": -257, "DD-r²SCAN": -270, "r²SCAN": -253}}, "meV_per_%_of_strain_under_uniaxial_stress": {"[1 0 0]": {"HSE06": -62, "DD-r²SCAN": -67, "r²SCAN": -59}, "[0 1 0]": {"HSE06": -137, "DD-r²SCAN": -146, "r²SCAN": -137}, "[1 1 0]": {"HSE06": -71, "DD-r²SCAN": -73, "r²SCAN": -72}}}}, {"charge": 0, "net_spin_μB": 0, "structure_in_HSE06": {"point_group_within_0.1_Å": "1", "in_words": "One Ga has 6 O at 1.86 to 2.10 Å, and lies on a site of Al, which in the perfect crystal has 6 neighbours at a mean 1.91 Å. One O has 1 O at 1.43 Å and 2 Al at 1.83 to 1.91 Å, and lies 0.73 Å from a site of O, which in the perfect crystal has 4 neighbours at a mean 1.91 Å. One O has 1 O at 1.43 Å, 1 Al at 1.81 Å and 1 Ga at 2.03 Å, and lies 0.72 Å from a site of O, which in the perfect crystal has 4 neighbours at a mean 1.91 Å.", "nearest_atoms_Å": ["O -0.50 -0.58 -0.91", "O -0.59 0.55 -0.06", "Ga 1.09 0.03 0.97", "Al -1.40 1.51 -1.36", "Al -1.39 -1.52 0.39", "O 2.78 -0.11 1.72", "O 0.08 -1.42 1.67", "O 0.33 1.58 1.79", "Al 1.08 -0.06 -1.86", "O 1.76 1.26 -0.50", "O 1.81 -1.29 -0.50"]}, "Bader_charges_and_volumes_in_HSE06": "Ga +2.04 e and 6.7 Å³; O -0.91 e and 8.8 Å³; O -0.85 e and 8.7 Å³", "elastic_dipole_eV": {"HSE06": [16.2, 22.1, 13.5, 1.6, -0.2, -1.2], "DD-r²SCAN": [16.8, 22.9, 14.0, 1.7, -0.3, -1.3], "r²SCAN": [16.1, 21.8, 13.6, 1.7, -0.3, -1.2]}, "relaxation_volume_Å3": {"HSE06": 10.6, "DD-r²SCAN": 10.3, "r²SCAN": 10.7}, "slopes_of_the_formation_energy": {"meV_per_%_of_biaxial_strain": {"(0 0 1)": {"HSE06": -318, "DD-r²SCAN": -330, "r²SCAN": -315}}, "meV_per_%_of_strain_under_uniaxial_stress": {"[1 0 0]": {"HSE06": -71, "DD-r²SCAN": -73, "r²SCAN": -71}, "[0 1 0]": {"HSE06": -145, "DD-r²SCAN": -152, "r²SCAN": -144}, "[1 1 0]": {"HSE06": -118, "DD-r²SCAN": -123, "r²SCAN": -117}}}}, {"charge": -2, "net_spin_μB": 0, "structure_in_HSE06": {"point_group_within_0.1_Å": "1", "in_words": "One Ga has 5 O at 1.88 to 2.11 Å, and lies 0.34 Å from a site of Al, which in the perfect crystal has 6 neighbours at a mean 1.91 Å. One O lies between the sites, with 3 Al at 1.85 to 1.89 Å, 1 Ga at 2.02 Å and 2 O at 2.13 to 2.21 Å. One O lies between the sites, with 4 Al at 1.86 to 1.92 Å and 2 O at 2.13 to 2.18 Å. A site of O, which in the perfect crystal has 4 neighbours at a mean 1.91 Å, is empty, with 2 Al at 1.66 to 1.68 Å and 2 Al at 2.02 Å from its middle. The host's other largest moves are Al by 0.37 Å, O by 0.35 Å, O by 0.35 Å and O by 0.33 Å.", "nearest_atoms_Å": ["Ga -0.48 -0.95 -2.03", "O 0.09 -0.21 -0.24", "O 0.04 0.85 1.61", "Al -0.50 1.57 -0.02", "Al -0.50 -0.96 1.35", "Al 1.81 0.24 -0.75", "Al 1.79 0.39 2.07", "O -1.54 0.56 -1.68", "O -1.50 -2.46 -1.48", "O 1.36 -1.30 -1.69", "Al -0.47 1.54 3.33", "O 0.17 0.23 -3.65", "O 1.31 1.93 3.01", "O -1.55 0.10 3.04"]}, "Bader_charges_and_volumes_in_HSE06": "Ga +2.04 e and 6.7 Å³; O -1.65 e and 10.0 Å³; O -1.71 e and 10.2 Å³", "elastic_dipole_eV": {"HSE06": [30.4, 31.7, 6.5, 3.7, -0.6, 0.5], "DD-r²SCAN": [31.6, 33.1, 6.7, 3.9, -0.6, 0.6], "r²SCAN": [30.4, 31.8, 6.4, 3.7, -0.6, 0.5]}, "relaxation_volume_Å3": {"HSE06": 13.9, "DD-r²SCAN": 13.5, "r²SCAN": 14.0}, "relaxation_volume_with_the_Fermi_level_at_the_conduction_band_Å3": {"HSE06": -2.6, "DD-r²SCAN": -2.6, "r²SCAN": -1.9}, "slopes_of_the_formation_energy": {"meV_per_%_of_biaxial_strain": {"(0 0 1)": {"HSE06": -590, "DD-r²SCAN": -615, "r²SCAN": -592}}, "meV_per_%_of_strain_under_uniaxial_stress": {"[1 0 0]": {"HSE06": -191, "DD-r²SCAN": -200, "r²SCAN": -193}, "[0 1 0]": {"HSE06": -207, "DD-r²SCAN": -218, "r²SCAN": -210}, "[1 1 0]": {"HSE06": -222, "DD-r²SCAN": -233, "r²SCAN": -224}}}}], "levels": [{"transition": "(+1/0)", "above_the_valence_band_eV": {"HSE06": 1.35, "DD-r²SCAN": 2.27, "r²SCAN": 0.65}, "growth_of_its_distance_from_the_valence_band_meV_per_GPa": {"HSE06": -12, "DD-r²SCAN": -11, "r²SCAN": -12}, "growth_of_its_distance_from_the_conduction_band_meV_per_GPa": {"HSE06": 63, "DD-r²SCAN": 62, "r²SCAN": 62}}, {"transition": "(0/-2)", "above_the_valence_band_eV": {"HSE06": 4.18, "DD-r²SCAN": 5.28, "r²SCAN": 3.33}, "growth_of_its_distance_from_the_valence_band_meV_per_GPa": {"HSE06": 10, "DD-r²SCAN": 10, "r²SCAN": 10}, "growth_of_its_distance_from_the_conduction_band_meV_per_GPa": {"HSE06": 41, "DD-r²SCAN": 40, "r²SCAN": 39}}], "agreement_of_the_methods": "Each of the defect's volumes and slopes has 3 methods. Of the 21 that aren't close to zero, they agree on every sign, and their range is a median 4% of the largest size. They agree on the order of the charges' volumes.", "series_in_HSE06": {"hydrostatic_pressure": {"volume_change_%": [-1.5, 0.0, 1.5], "pressure_GPa": [3.99, 0.0, -3.74], "band_gap_eV": [8.369, 8.17, 7.973], "charge_+1": {"change_in_formation_energy_meV": [307, 0, -299], "the_same_at_the_conduction_band_meV": [506, 0, -496], "mean_distance_from_Ga_to_its_3_nearest_O_Å": [1.858, 1.866, 1.874], "mean_distance_from_O_to_its_1_nearest_O_Å": [1.307, 1.308, 1.308]}, "charge_0": {"change_in_formation_energy_meV": [261, 0, -253], "mean_distance_from_Ga_to_its_5_nearest_O_Å": [1.937, 1.946, 1.955], "mean_distance_from_O_to_its_1_nearest_O_Å": [1.424, 1.426, 1.427]}, "charge_-2": {"change_in_formation_energy_meV": [337, 0, -335], "mean_distance_from_Ga_to_its_4_nearest_O_Å": [1.921, 1.926, 1.931], "mean_distance_from_O_to_its_3_nearest_Al_Å": [1.859, 1.864, 1.869], "mean_distance_from_O_to_its_4_nearest_Al_Å": [1.887, 1.891, 1.894]}, "(+1/0)_above_the_valence_band_eV": [1.301, 1.347, 1.393], "(0/-2)_above_the_valence_band_eV": [4.22, 4.141]}, "biaxial_strain_on_(0 0 1)": {"strain_%": [-2.0, -1.0, 0.0, 1.0, 2.0], "stress_GPa": [-13.01, -6.29, 0.0, 5.88, 11.37], "volume_change_per_unit_strain": 1.52, "band_gap_eV": [8.594, 8.408, 8.17, 7.843, 7.519], "rise_of_the_valence_top_beyond_its_mean_slope_meV": [222, 88, 0, -2, -6], "charge_+1": {"change_in_formation_energy_meV": [753, 349, 0, -255, -505], "the_same_at_the_conduction_band_meV": [1177, 587, 0, -582, -1156], "mean_distance_from_Ga_to_its_3_nearest_O_Å": [1.847, 1.856, 1.866, 1.876, 1.887], "mean_distance_from_O_to_its_1_nearest_O_Å": [1.309, 1.308, 1.308, 1.307, 1.307]}, "charge_0": {"change_in_formation_energy_meV": [610, 316, 0, -317, -631], "mean_distance_from_Ga_to_its_5_nearest_O_Å": [1.921, 1.934, 1.946, 1.957, 1.969], "mean_distance_from_O_to_its_1_nearest_O_Å": [1.43, 1.427, 1.426, 1.425, 1.426]}, "charge_-2": {"change_in_formation_energy_meV": [733, 412, 0, -582, -1159], "mean_distance_from_Ga_to_its_4_nearest_O_Å": [1.919, 1.922, 1.926, 1.932, 1.94], "mean_distance_from_O_to_its_3_nearest_Al_Å": [1.841, 1.852, 1.864, 1.876, 1.888], "mean_distance_from_O_to_its_4_nearest_Al_Å": [1.884, 1.887, 1.891, 1.895, 1.901]}, "(+1/0)_above_the_valence_band_eV": [1.204, 1.314, 1.347, 1.285, 1.222]}, "uniaxial_stress_along_[1 0 0]_unless_another_is_named": {"strain_%": [-1.0, 0.0, 1.0], "stress_GPa": [-4.3, 0.0, 4.23], "volume_change_per_unit_strain": 0.53, "band_gap_eV": [8.242, 8.17, 8.053], "rise_of_the_valence_top_beyond_its_mean_slope_meV": [40, 0, 0], "charge_+1": {"direction": ["[1 0 0]", null, "[0 1 0]"], "change_in_formation_energy_meV": [101, 0, -137], "the_same_at_the_conduction_band_meV": [173, 0, -254], "mean_distance_from_Ga_to_its_3_nearest_O_Å": [1.863, 1.866, 1.87], "mean_distance_from_O_to_its_1_nearest_O_Å": [1.308, 1.308, 1.307]}, "charge_0": {"direction": ["[1 0 0]", null, "[0 1 0]"], "change_in_formation_energy_meV": [73, 0, -147], "mean_distance_from_Ga_to_its_5_nearest_O_Å": [1.939, 1.946, 1.95], "mean_distance_from_O_to_its_1_nearest_O_Å": [1.425, 1.426, 1.425]}, "charge_-2": {"direction": ["[1 0 0]", null, "[1 1 0]"], "change_in_formation_energy_meV": [108, 0, -222], "mean_distance_from_Ga_to_its_4_nearest_O_Å": [1.925, 1.926, 1.93], "mean_distance_from_O_to_its_3_nearest_Al_Å": [1.858, 1.864, 1.867], "mean_distance_from_O_to_its_4_nearest_Al_Å": [1.89, 1.891, 1.889]}, "(+1/0)_above_the_valence_band_eV": [1.319, 1.347, 1.337]}}, "run_times": ["HSE06 relaxation and search for lower states of the perfect supercell, in the DFT code (190 atoms): 35 s on one H200.", "HSE06 relaxation and search for lower states, in the DFT code, 3 runs (191 atoms): 27 to 31 s each on one H100.", "HSE06 relaxations and searches for lower states under strain of the perfect supercell, in the DFT code (190 atoms): 43 s on one H100.", "HSE06 relaxations and searches for lower states under strain of the perfect supercell, in the DFT code, 4 runs (190 atoms): 38 to 74 s each on one H200.", "HSE06 relaxations and searches for lower states under strain, in the DFT code, 3 runs (191 atoms): 151 to 178 s each on one H100.", "DD-r²SCAN relaxation and search for lower states of the perfect supercell, in the DFT code (190 atoms): 36 s on one H200.", "DD-r²SCAN relaxation and search for lower states, in the DFT code, 3 runs (191 atoms): 34 to 46 s each on one H100.", "r²SCAN relaxation and search for lower states of the perfect supercell, in the DFT code (190 atoms): 118 s on 8 vCPUs (AMD EPYC).", "r²SCAN relaxation and search for lower states, in the DFT code, 3 runs (191 atoms): 140 to 346 s each on 8 vCPUs (AMD EPYC 9755)."]}